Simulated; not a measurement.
{"reaction": "Hf(CH3CH(CH3)O)4 + SiH3OH → Hf(CH3CH(CH3)O)3(OSiH3) + CH3CH(CH3)OH", "site": "SiH3OH stands for a lone silanol, in its smallest model. The surface is silica.", "what": "Exchange. It breaks Hf–O and H–O, and makes Hf–O and H–O.", "abbreviations": {"CH3CH(CH3)O": "isopropoxide"}, "about": "In area-selective deposition, unwanted growth often starts at a few sites or flaws of the surface that should stay bare. This is one first reaction at such a site, of a precursor, a fragment of one, an inhibitor, a co-reactant or a by-product. The second reactant is a small molecule that stands for one site of a surface, and its other groups only cap the bonds that would go on into the solid. It's free in the gas, so it lacks the solid's stiffness, crowding and neighbouring sites, and a cap that bends round and binds can set a value or a trend. Each molecule is taken as a monomer, though some dimerise, as many of Al's do. The entropies and rates are those of two free molecules, so they don't give a chance of sticking to a surface. The reaction was listed by rule, so the same pair may react faster in another way, and its molecules may never have been made. A complex may be held by a cap, and needn't be the lowest. Formulas show which atoms were joined at the start, and no multiple bonds.", "method": {"program": "PySCF 2.15.1, in Gaussian basis sets with density fitting. Elements beyond Kr have scalar-relativistic core potentials, and lighter ones no relativity.", "search": "The learned potential OrbMol-v2 searched each molecule's shapes, conformers and spins. It sought the path from random guesses with the bonds half made, and by drawing the free molecules together, and followed each saddle down on both sides. Isomers of one complex are taken to interconvert freely.", "structures": "The lowest few forms of each molecule and the lowest path's saddles were relaxed in ωB97X-D3(BJ), in def2-TZVP with def2-SVP on C and H. So were that path's intermediates, and the reactants' complex and the deepest one where the potential binds them by over 34 kJ/mol, in one whole spin. That functional also gave the harmonic vibrations (by finite differences), the dipoles, the Mayer bond orders and the Hirshfeld charges, whose free atoms are spherical, spin-restricted Hartree–Fock ones.", "energies": "Single points on those structures in def2-TZVPD, with no counterpoise correction. ωB97M-V is the main method, and each molecule has the spin that is lowest in it. Open shells are unrestricted, and so is a singlet saddle, pair's complex or molecule with a partly filled d shell, where ωB97X-D3(BJ) finds that lower. Those states were tested for stability only in that functional, from which the others start. The d⁰ molecules of Cr, Ru and Os were tested too, unless a doubt says otherwise, but are taken as open shells only where all four functionals prefer that by 8 kJ/mol or more, since exact exchange favours it. Other singlet molecules are restricted and untested. r²SCAN has no exact exchange, and usually puts barriers too low. Spin–orbit coupling is left out, but for the levels of free O, OH and halogen atoms, which are from separate first-order PBE0 runs in our DFT code.", "thermal_terms": "Ideal gases at 1 bar, of rigid rotors with unscaled harmonic vibrations, each in one conformer. The entropy of modes under about 100 cm⁻¹ is damped by Grimme's formula. All the methods share these terms.", "rates": "Transition-state theory from the free reactants over each saddle, with Eckart's tunnelling. That is in series with their meeting, as hard spheres 5 Å across, and with the products' parting, by detailed balance with such a meeting (or for a single product, with its falling apart at kT/h). They're forward rates, in the limit of high pressure, with any complex in a steady state. An error of 10 kJ/mol changes one eightfold at 300 °C. The shared entropies' error can be tenfold too, and isn't in the spread."}, "known_errors": ["Against measurements on small molecules, ωB97M-V missed three of our five marks. Its reaction enthalpies are off by 7 kJ/mol on average (8%) in 27 cases with no transition metal, which passed, and by 20 (24%) in 14 with one, which missed. Its 16 rates of abstraction are off threefold on average, which passed. Its 12 other rates are off twentyfold, and their changes between like cases by 106%, which missed. The worst are its only two of transition metals: Ti(NMe2)4 with NH3 is ten million times too slow, for no known reason, and Fe(CO)4 with H2, which changes spin, 20,000 times too fast. Its 20 activation energies are off by 7 kJ/mol (42%), which missed. In that order CCSD(T), which lacks that Ti case, is off by 6%, 16%, elevenfold, eightfold and 21%. Four more cases have no calculated rate. Nearly all the rates are of silanes and germanes, and none is of Mo, W, Ru, Rh or Ir, nor of an exchange between centres, a silylation, an addition to an oxo or a transfer of O.", "In 47 random cases with a rate, most of them small, a separate search from other random starts gave one over ten times higher in 1 (2%), by 300,000 times, and over ten times lower in 2.", "DFT refines only the potential's lowest saddle for a stage, unless that fails. ", "No site's model was checked against a measurement on a surface. So a small difference between two sites may be chance."], "molecules": {"Hf(CH3CH(CH3)O)4": {"spin": "singlet", "reacting_bonds": ["Hf–O 1.94 Å, order 1.00"], "charges_e": ["Hf +0.82"], "dipole_D": 0.88, "symmetry_number": 1}, "SiH3OH": {"spin": "singlet", "reacting_bonds": ["H–O 0.96 Å, order 0.94"], "dipole_D": 1.35, "symmetry_number": 1}, "Hf(CH3CH(CH3)O)3(OSiH3)": {"spin": "singlet", "reacting_bonds": ["Hf–O 1.97 Å, order 0.90"], "charges_e": ["Hf +0.88"], "dipole_D": 3.07, "symmetry_number": 3}, "CH3CH(CH3)OH": {"spin": "singlet", "reacting_bonds": ["H–O 0.96 Å, order 0.98"], "dipole_D": 1.7, "symmetry_number": 1}}, "reaction_enthalpy_at_298_K_kJ_mol": {"ωB97M-V": -23.9, "PW6B95-D3(BJ)": -25.1, "PBE0-D3(BJ)": -23.8, "r²SCAN-D4": -23.5, "range": "1.6 kJ/mol, 7% of their mean size", "signs": "agree"}, "of_which_zero_point_kJ_mol": 3.0, "reaction_entropy_at_298_K_J_mol_K": 13.4, "ωB97M-V_reaction_free_energy_at_1_bar_kJ_mol": {"100 °C": -29.0, "200 °C": -30.5, "300 °C": -31.9, "400 °C": -33.3}, "paths": [{"whole_spin": "singlet", "tries": 224, "path": "The lowest found. A lower one may exist.", "stages": [{"saddle_between": "the reactants' complex and the products' complex, by descents on the potential, whose saddle is like this one", "imaginary_mode_cm-1": "787i", "enthalpy_over_the_free_reactants_at_298_K_kJ_mol": {"ωB97M-V": -44.1, "PW6B95-D3(BJ)": -40.3, "PBE0-D3(BJ)": -43.2, "r²SCAN-D4": -47.5, "range": "7.2 kJ/mol, 16% of their mean size", "signs": "agree"}, "of_which_zero_point_kJ_mol": -0.2, "entropy_at_298_K_J_mol_K": -217.8, "parting": ["Hf–O 2.15 Å, order 0.58", "H–O 1.18 Å, order 0.49"], "forming": ["Hf–O 2.25 Å, order 0.45", "H–O 1.23 Å, order 0.43"], "charge_on_the_first_reactants_atoms_e": 0.08, "structure_Å": "Hf 0.00 0.00 0.00; C -1.06 3.70 -0.48; H -1.50 4.71 -0.44; H -1.33 3.24 -1.44; H 0.03 3.80 -0.43; C -1.56 2.83 0.67; H -1.29 3.31 1.63; C -3.08 2.65 0.64; H -3.41 2.02 1.48; H -3.59 3.62 0.71; H -3.38 2.16 -0.30; O -0.94 1.57 0.63; C -1.88 1.00 -3.50; H -2.62 1.32 -2.76; H -1.12 1.80 -3.60; H -2.38 0.88 -4.48; C -1.22 -0.30 -3.07; H -0.47 -0.59 -3.83; C -2.22 -1.43 -2.91; H -1.72 -2.35 -2.56; H -2.73 -1.65 -3.87; H -2.99 -1.16 -2.17; O -0.53 -0.10 -1.86; C 2.25 2.82 1.78; H 2.68 3.27 2.68; H 2.74 3.25 0.90; H 1.18 3.07 1.74; C 2.43 1.30 1.79; H 3.51 1.07 1.83; C 1.73 0.65 2.98; H 2.15 1.01 3.93; H 0.65 0.88 2.97; H 1.85 -0.45 2.94; O 1.92 0.77 0.57; C -1.95 -0.90 3.15; H -2.80 -1.19 3.79; H -1.02 -1.03 3.73; H -2.05 0.16 2.89; C -1.91 -1.75 1.88; H -1.78 -2.81 2.17; C -3.18 -1.62 1.06; H -3.12 -2.24 0.15; H -4.07 -1.93 1.64; H -3.33 -0.56 0.75; O -0.79 -1.38 1.10; O 1.81 -1.21 -0.56; H 2.25 -0.29 0.04; Si 2.15 -1.70 -2.09; H 1.08 -2.62 -2.57; H 2.26 -0.55 -3.02; H 3.45 -2.43 -2.10"}], "lowest_complexes_found": [{"what": "the products' complex", "enthalpy_over_the_free_reactants_at_298_K_kJ_mol": {"ωB97M-V": -89.5, "PW6B95-D3(BJ)": -85.4, "PBE0-D3(BJ)": -79.8, "r²SCAN-D4": -83.6, "range": "9.7 kJ/mol, 11% of their mean size", "signs": "agree"}, "entropy_at_298_K_J_mol_K": -202.4, "parting": ["Hf–O 2.34 Å, order 0.33", "H–O 2.20 Å, order 0.02"], "forming": ["Hf–O 2.03 Å, order 0.76", "H–O 0.97 Å, order 0.93"], "charge_on_the_first_reactants_atoms_e": 0.16}, {"what": "the reactants' complex", "enthalpy_over_the_free_reactants_at_298_K_kJ_mol": {"ωB97M-V": -70.3, "PW6B95-D3(BJ)": -68.3, "PBE0-D3(BJ)": -62.0, "r²SCAN-D4": -63.9, "range": "8.3 kJ/mol, 13% of their mean size", "signs": "agree"}, "entropy_at_298_K_J_mol_K": -222.8, "parting": ["Hf–O 2.10 Å, order 0.54", "H–O 0.96 Å, order 0.93"], "forming": ["Hf–O 2.24 Å, order 0.36", "H–O 3.25 Å, order 0.00"], "other_bonds_between_the_two": ["O–Si 1.97 Å, order 0.50"], "charge_on_the_first_reactants_atoms_e": 0.07}]}], "rates": {"°C": [100, 200, 300, 400], "log10_rate_constant_cm3_per_molecule_and_s": {"ωB97M-V": [-11.6, -12.8, -13.5, -14.0], "PW6B95-D3(BJ)": [-12.2, -13.2, -13.9, -14.3], "PBE0-D3(BJ)": [-11.8, -12.9, -13.6, -14.1], "r²SCAN-D4": [-11.2, -12.4, -13.2, -13.7], "range": [1.0, 0.8, 0.7, 0.6]}, "ωB97M-V_log10_chance_per_collision": [-2.2, -3.4, -4.1, -4.6], "ωB97M-V_limited_at_300_°C_by": "a saddle", "ωB97M-V_tunnelling_factor_at_the_highest_saddle": [1.0, 1.0, 1.0, 1.0]}, "doubts": ["Some of these results are doubtful; see the notes after them."], "notes_on_the_results": {"doubts": ["Its highest saddle lies below the free reactants in electronic energy, where transition-state theory overstates the rate. No barrier was sought on the way into the complex before it."]}, "run_times": ["search over shapes, conformers and spins, with the learned potential OrbMol-v2, 2 runs (39 to 45 atoms): 125 to 194 s each on 16 vCPUs (AMD EPYC, Intel Xeon).", "ωB97X-D3(BJ) relaxations and vibrations, and single points in four functionals, in PySCF, 2 runs (39 to 45 atoms): 5,385 to 7,606 s each on 32 vCPUs (AMD EPYC, Intel Xeon).", "search over shapes, conformers and spins, with the learned potential OrbMol-v2, 2 runs (6 to 12 atoms): 14 to 19 s each on 4 vCPUs (AMD EPYC).", "ωB97X-D3(BJ) relaxations and vibrations, and single points in four functionals, in PySCF, 2 runs (6 to 12 atoms): 55 to 201 s each on 4 vCPUs (AMD EPYC).", "search for a reaction's path, with the learned potential OrbMol-v2 (51 atoms): 2,218 s on 16 vCPUs (Intel Xeon).", "ωB97X-D3(BJ) saddle search and vibrations, and single points in four functionals, in PySCF (51 atoms): 20,166 s on 32 vCPUs (AMD EPYC).", "ωB97X-D3(BJ) relaxation of a complex, its vibrations, and single points in four functionals, in PySCF, 2 runs (51 atoms): 14,820 to 18,473 s each on 32 vCPUs (AMD EPYC).", "search for a reaction's path, with the learned potential OrbMol-v2 (51 atoms): 2,400 s on 32 vCPUs (AMD EPYC)."]}